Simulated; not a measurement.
{"series": "Pt clusters on bare α-Al₂O₃(0001)", "what_changes": "the number of atoms", "about": "These values are gathered from the members' own records, and the series may have further members that aren't given here. A pair of members is compared in the methods that have both. The methods disagree on it if two put it in opposite orders, each by more than any stated margin, and it's otherwise too close to tell if one is within that margin. Signs are counted likewise. A percentage is null where the mean size is within the margin. Agreement between methods doesn't show that they're right.", "quantities": [{"quantity": "heaped less flat, for the whole cluster (positive if flat is lower), in eV", "methods_and_checks": ["Slab DFT in our DFT code, on the lowest flat and heaped clusters that a search with learned potentials and DFT found. Each semilocal method relaxed those, and any hybrid's or VASP's values are single points. A positive binding is a gain. One that breaks or much stretches a bond of the slab counts as reacted, and is used only where no other was found, or where most clusters react. A cluster is heaped if an atom sits on top of others, or stands over 1.2 Å above one and clearly further from the slab, so an upright one counts. Any other is called flat, and can be tilted, puckered or even three-dimensional. Either may be a saddle. This method missed our own marks against measurements. In r²SCAN+rVV10, dimers' binding on metals had a median error of 47% (0.09 eV; always guessing the measured median gives 34%), too strong in 6 of 14, with the right sign in 10 of 11 changes over 0.1 eV. Lone atoms' binding, nearly all on metals, had a median error of 26% (0.53 eV; always guessing the measured median gives 15%), too strong in 21 of 26, with the right sign in 48 of 62 changes over 0.1 eV. Whether the flat cluster of six is the lower gave the observed wetting in 50 of 59 pairs, and wrongly said 'wets' in 9 and 'does not wet' in 0, while guessing that metals alone are wetted gets 50. No nitride, silica or passivated face was among these. The search can miss a form's lowest cluster, and the slab, its mesh or a sheet's cell can be too small. A search of twice the effort from another seed, on 25 random pairs whose surface mostly stays intact, ended over 0.1 eV lower for 8 of 129 structures and as much higher for 1 (by at most 1.2 eV, or 11% of that one's binding against free atoms). It found 6 forms that the first hadn't, and missed 3. With a denser mesh (and a metal one layer thicker) or a wider sheet, the binding per atom of 12 clusters of four against free atoms moved by at most 0.09 eV (2%). Heaped less flat moved by at most 0.11 eV (10% of its mean size), but for one case whose new search missed the lowest heap, by 2.0 eV."], "members": [{"member": "2 atoms", "note": "Its flat form's atoms differ in height by 1.3 Å, so that form isn't a level layer. Its own record lists doubts.", "r²SCAN+rVV10": 0.73, "PBEsol": 0.73, "rev-vdW-DF2": 0.66, "HSE06+D3(BJ)": 0.7}, {"member": "3 atoms", "note": "Its flat form's atoms differ in height by 1.5 Å, so that form isn't a level layer. Its own record lists doubts.", "r²SCAN+rVV10": 0.42, "PBEsol": 0.29, "rev-vdW-DF2": 0.21}, {"member": "4 atoms", "note": "Its flat form's atoms differ in height by 1.3 Å, so that form isn't a level layer. Its own record lists doubts.", "r²SCAN+rVV10": 0.43, "PBEsol": 0.6, "rev-vdW-DF2": 0.56, "HSE06+D3(BJ)": 0.49}, {"member": "5 atoms", "note": "Its flat form's atoms differ in height by 1.4 Å, so that form isn't a level layer. Its own record lists doubts.", "r²SCAN+rVV10": 0.09, "PBEsol": -0.05, "rev-vdW-DF2": -0.15}, {"member": "6 atoms", "note": "Its flat form's atoms differ in height by 1.4 Å, so that form isn't a level layer. Its own record lists doubts.", "r²SCAN+rVV10": -0.11, "PBEsol": -0.1, "rev-vdW-DF2": -0.13, "HSE06+D3(BJ)": 0.11}], "agreement": {"margin": 0.05, "all methods": {"on_each_member's_sign": {"agree": 3, "disagree": 2}, "on_each_pair's_order": {"agree": 8, "disagree": 0, "too_close_to_tell": 2}}, "PBEsol against r²SCAN+rVV10": {"on_each_member's_sign": {"agree": 4, "disagree": 0, "too_close_to_tell": 1}, "on_each_pair's_order": {"agree": 8, "disagree": 0, "too_close_to_tell": 2}, "mean_difference": -0.018, "mean_absolute_difference_as_percent_of_the_mean_size": 25.3, "mean_absolute_difference_in_changes_between_members_as_percent_of_their_mean_size": 37.6}, "rev-vdW-DF2 against r²SCAN+rVV10": {"on_each_member's_sign": {"agree": 4, "disagree": 1}, "on_each_pair's_order": {"agree": 8, "disagree": 0, "too_close_to_tell": 2}, "mean_difference": -0.082, "mean_absolute_difference_as_percent_of_the_mean_size": 37.6, "mean_absolute_difference_in_changes_between_members_as_percent_of_their_mean_size": 46.0}, "HSE06+D3(BJ) against r²SCAN+rVV10": {"on_each_member's_sign": {"agree": 2, "disagree": 1}, "on_each_pair's_order": {"agree": 3, "disagree": 0}, "mean_difference": 0.0833, "mean_absolute_difference_as_percent_of_the_mean_size": 24.4, "mean_absolute_difference_in_changes_between_members_as_percent_of_their_mean_size": 29.8}}}, {"quantity": "binding of the last atom, against a lone adatom, in eV", "methods_and_checks": ["Slab DFT in our DFT code, on the lowest flat and heaped clusters that a search with learned potentials and DFT found. Each semilocal method relaxed those, and any hybrid's or VASP's values are single points. A positive binding is a gain. One that breaks or much stretches a bond of the slab counts as reacted, and is used only where no other was found, or where most clusters react. A cluster is heaped if an atom sits on top of others, or stands over 1.2 Å above one and clearly further from the slab, so an upright one counts. Any other is called flat, and can be tilted, puckered or even three-dimensional. Either may be a saddle. This method missed our own marks against measurements. In r²SCAN+rVV10, dimers' binding on metals had a median error of 47% (0.09 eV; always guessing the measured median gives 34%), too strong in 6 of 14, with the right sign in 10 of 11 changes over 0.1 eV. Lone atoms' binding, nearly all on metals, had a median error of 26% (0.53 eV; always guessing the measured median gives 15%), too strong in 21 of 26, with the right sign in 48 of 62 changes over 0.1 eV. Whether the flat cluster of six is the lower gave the observed wetting in 50 of 59 pairs, and wrongly said 'wets' in 9 and 'does not wet' in 0, while guessing that metals alone are wetted gets 50. No nitride, silica or passivated face was among these. The search can miss a form's lowest cluster, and the slab, its mesh or a sheet's cell can be too small. A search of twice the effort from another seed, on 25 random pairs whose surface mostly stays intact, ended over 0.1 eV lower for 8 of 129 structures and as much higher for 1 (by at most 1.2 eV, or 11% of that one's binding against free atoms). It found 6 forms that the first hadn't, and missed 3. With a denser mesh (and a metal one layer thicker) or a wider sheet, the binding per atom of 12 clusters of four against free atoms moved by at most 0.09 eV (2%). Heaped less flat moved by at most 0.11 eV (10% of its mean size), but for one case whose new search missed the lowest heap, by 2.0 eV."], "members": [{"member": "2 atoms", "note": "Its flat form's atoms differ in height by 1.3 Å, so that form isn't a level layer. Its own record lists doubts.", "r²SCAN+rVV10": 1.97, "PBEsol": 2.03, "rev-vdW-DF2": 1.81, "HSE06+D3(BJ)": 1.51}, {"member": "3 atoms", "note": "Its flat form's atoms differ in height by 1.5 Å, so that form isn't a level layer. Its own record lists doubts.", "r²SCAN+rVV10": 2.32, "PBEsol": 2.57, "rev-vdW-DF2": 2.21}, {"member": "4 atoms", "note": "Its flat form's atoms differ in height by 1.3 Å, so that form isn't a level layer. Its own record lists doubts.", "r²SCAN+rVV10": 2.43, "PBEsol": 2.75, "rev-vdW-DF2": 2.52}, {"member": "5 atoms", "note": "Its flat form's atoms differ in height by 1.4 Å, so that form isn't a level layer. Its own record lists doubts.", "r²SCAN+rVV10": 2.1, "PBEsol": 2.11, "rev-vdW-DF2": 1.89}, {"member": "6 atoms", "note": "Its flat form's atoms differ in height by 1.4 Å, so that form isn't a level layer. Its own record lists doubts.", "r²SCAN+rVV10": 2.76, "PBEsol": 2.91, "rev-vdW-DF2": 2.6}], "agreement": {"margin": 0.05, "all methods": {"on_each_member's_sign": {"agree": 5, "disagree": 0}, "on_each_pair's_order": {"agree": 10, "disagree": 0}}, "PBEsol against r²SCAN+rVV10": {"on_each_member's_sign": {"agree": 5, "disagree": 0}, "on_each_pair's_order": {"agree": 10, "disagree": 0}, "mean_difference": 0.158, "mean_absolute_difference_as_percent_of_the_mean_size": 6.8, "mean_absolute_difference_in_changes_between_members_as_percent_of_their_mean_size": 42.4}, "rev-vdW-DF2 against r²SCAN+rVV10": {"on_each_member's_sign": {"agree": 5, "disagree": 0}, "on_each_pair's_order": {"agree": 10, "disagree": 0}, "mean_difference": -0.11, "mean_absolute_difference_as_percent_of_the_mean_size": 6.3, "mean_absolute_difference_in_changes_between_members_as_percent_of_their_mean_size": 34.0}}}, {"quantity": "energy per atom over the bulk metal, in eV", "methods_and_checks": ["Slab DFT in our DFT code, on the lowest flat and heaped clusters that a search with learned potentials and DFT found. Each semilocal method relaxed those, and any hybrid's or VASP's values are single points. A positive binding is a gain. One that breaks or much stretches a bond of the slab counts as reacted, and is used only where no other was found, or where most clusters react. A cluster is heaped if an atom sits on top of others, or stands over 1.2 Å above one and clearly further from the slab, so an upright one counts. Any other is called flat, and can be tilted, puckered or even three-dimensional. Either may be a saddle. This method missed our own marks against measurements. In r²SCAN+rVV10, dimers' binding on metals had a median error of 47% (0.09 eV; always guessing the measured median gives 34%), too strong in 6 of 14, with the right sign in 10 of 11 changes over 0.1 eV. Lone atoms' binding, nearly all on metals, had a median error of 26% (0.53 eV; always guessing the measured median gives 15%), too strong in 21 of 26, with the right sign in 48 of 62 changes over 0.1 eV. Whether the flat cluster of six is the lower gave the observed wetting in 50 of 59 pairs, and wrongly said 'wets' in 9 and 'does not wet' in 0, while guessing that metals alone are wetted gets 50. No nitride, silica or passivated face was among these. The search can miss a form's lowest cluster, and the slab, its mesh or a sheet's cell can be too small. A search of twice the effort from another seed, on 25 random pairs whose surface mostly stays intact, ended over 0.1 eV lower for 8 of 129 structures and as much higher for 1 (by at most 1.2 eV, or 11% of that one's binding against free atoms). It found 6 forms that the first hadn't, and missed 3. With a denser mesh (and a metal one layer thicker) or a wider sheet, the binding per atom of 12 clusters of four against free atoms moved by at most 0.09 eV (2%). Heaped less flat moved by at most 0.11 eV (10% of its mean size), but for one case whose new search missed the lowest heap, by 2.0 eV."], "members": [{"member": "2 atoms", "note": "Its flat form's atoms differ in height by 1.3 Å, so that form isn't a level layer. Its own record lists doubts.", "r²SCAN+rVV10": 2.68, "PBEsol": 2.87, "rev-vdW-DF2": 2.57}, {"member": "3 atoms", "note": "Its flat form's atoms differ in height by 1.5 Å, so that form isn't a level layer. Its own record lists doubts.", "r²SCAN+rVV10": 2.23, "PBEsol": 2.35, "rev-vdW-DF2": 2.13}, {"member": "4 atoms", "note": "Its flat form's atoms differ in height by 1.3 Å, so that form isn't a level layer. Its own record lists doubts.", "r²SCAN+rVV10": 1.98, "PBEsol": 2.04, "rev-vdW-DF2": 1.84}, {"member": "5 atoms", "note": "Its flat form's atoms differ in height by 1.4 Å, so that form isn't a level layer. Its own record lists doubts.", "r²SCAN+rVV10": 1.9, "PBEsol": 1.99, "rev-vdW-DF2": 1.79}, {"member": "6 atoms", "note": "Its flat form's atoms differ in height by 1.4 Å, so that form isn't a level layer. Its own record lists doubts.", "r²SCAN+rVV10": 1.73, "PBEsol": 1.82, "rev-vdW-DF2": 1.63}], "agreement": {"margin": 0.04, "all methods": {"on_each_member's_sign": {"agree": 5, "disagree": 0}, "on_each_pair's_order": {"agree": 10, "disagree": 0}}, "PBEsol against r²SCAN+rVV10": {"on_each_member's_sign": {"agree": 5, "disagree": 0}, "on_each_pair's_order": {"agree": 10, "disagree": 0}, "mean_difference": 0.11, "mean_absolute_difference_as_percent_of_the_mean_size": 5.2, "mean_absolute_difference_in_changes_between_members_as_percent_of_their_mean_size": 13.0}, "rev-vdW-DF2 against r²SCAN+rVV10": {"on_each_member's_sign": {"agree": 5, "disagree": 0}, "on_each_pair's_order": {"agree": 10, "disagree": 0}, "mean_difference": -0.112, "mean_absolute_difference_as_percent_of_the_mean_size": 5.3, "mean_absolute_difference_in_changes_between_members_as_percent_of_their_mean_size": 4.0}}}]}